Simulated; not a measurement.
{"formula": "AlCr3VSe8", "space_group": "R3m", "property": "magnetocrystalline anisotropy and orbital moments", "method": {"name": "r²SCAN with spin–orbit coupling, by second variation with a local stand-in for r²SCAN's exchange–correlation kernel in the spins' response", "program": "dft", "known_error": "On 20 ferromagnetic metals in our tests, given their measured structures and orders, it had the measured easy direction for 15 and the anisotropy constant within a factor of two for 10, but another order can reverse its sign."}, "notes": ["These values belong to the calculated collinear order, which may well not be the real one, and another order would have others.", "Orbital moments are means over a site's atoms, within atomic spheres, in second variation, and positive where parallel to the atom's spin.", "The anisotropy field is 2K/M, the magnetic hardness is √(K/μ₀M²), and the bound on the energy product is for a coercivity as large as that field.", "The finest k-mesh has 3,375 points, with 156 empty bands and a smearing of 0.1 eV.", "The anisotropy is for 0 K, and includes the dipolar energy. We haven't tested the orbital moments against measurements.", "An element's sites are numbered as they come in the structure.", "The remaining notes are on the crystal's structure and ground state.", "Without a U, r²SCAN can turn an insulating sulfide or selenide with moments into a metal, as r²SCAN did GaV₄S₈ in our tests, though most such metals had no gap in HSE06 either.", "r²SCAN can give a metal moments that are too large, or that the real one lacks, and can choose the wrong order."], "caution": "The crystal's structure or ground state is in some doubt; see the notes after the results.", "structure": {"cell": {"a": 7.368, "c": 17.873}, "sites": [["Al", "3a", 0, 0, 0], ["Cr", "9b", 0.1578, 0.8422, 0.4587], ["V", "3a", 0, 0, 0.6047], ["Se", "3a", 0, 0, 0.3781], ["Se", "3a", 0, 0, 0.8659], ["Se", "9b", 0.1534, 0.8466, 0.7079], ["Se", "9b", 0.1687, 0.8313, 0.2037]], "relaxed_in": "r²SCAN", "starting_structure": "a guess, made by putting other elements into another crystal's structure, and relaxing or resizing it with learned potentials"}, "values": {"anisotropy_constant_MJ_per_m3": 0.26, "anisotropy_energy_meV_per_magnetic_atom": 0.11, "easy_axis": "c", "direction_is_clear_of_the_k_point_error": true, "anisotropy_field_T": 1.5, "magnetic_hardness_parameter": 1.36, "bound_on_the_energy_product_kJ_per_m3": 34, "spin_magnetisation_T": 0.42, "orbital_moments_μB": {"spins along c": {"Cr": -0.005, "V": -0.027, "Se1": 0.009, "Se2": 0.005, "Se3": 0.005, "Se4": 0.008}, "spins along a": {"Cr": -0.007, "V": -0.045, "Se1": 0.006, "Se2": 0.003, "Se3": 0.005, "Se4": 0.01}}}, "ground_state": {"method": "r²SCAN", "program": "dft", "energy_above_hull_meV_per_atom": 18, "magnetic_order": "ferromagnetic"}, "notes_on_the_results": {"notes": ["Spin–orbit coupling is added to the collinear state by second variation. In r²SCAN the spin moments within atomic spheres are Cr 2.86, V 1.60, Se1 −0.16, Se2 −0.07, Se3 −0.10, Se4 −0.16 μB. The magnetic atoms are taken to be those of Cr and V.", "The easy axis is c. Spins at right angles to it, along a, cost 0.112 meV per magnetic atom more, so K = 0.256 MJ/m³, to within about 0.109 from the k-points and their smearing.", "In meV per magnetic atom, the energy along a less that along c is made of +0.120 from spin–orbit coupling in second variation and −0.009 from the dipolar fields of every atom's moment (without a sample's shape). Half the change in each element's spin–orbit energy is Al +0.000, Cr −0.008, V −0.041, Se +0.161. That splits what two elements cause together equally between them, and would add up to the first part if second order were exact.", "The remaining notes are on the crystal's structure and ground state.", "The gap depends on the magnetic order: on the k-points of the final runs in r²SCAN, an order with opposed spins at +5.9 meV per Cr or V atom has a gap of about 0.5 eV, where the given order has none.", "The V ions lie on a symmetry axis and, by a rough count from the net moment, may have their d level partly filled, and no run started from a Jahn–Teller distortion that alternates from ion to ion. So r²SCAN could have missed a gap that needs such a distortion, or an order of the orbitals or charges.", "The ground state's Fermi level lies about 0.2 eV above a gap of about 0.3 eV, with 1 electron between them for every 13 atoms."]}, "run_times": {"this_property": ["r²SCAN single point with force-theorem magnetic anisotropy, 3 runs (13 atoms, 5×5×5 k-mesh, spin-polarised): from 73 s to 9.0 min (15×15×15 k-mesh for the non-self-consistent bands) on 16 vCPUs (AMD EPYC), summing to 14 min.", "pymatgen, Ewald sums of magnetic dipoles: 1 s on 4 vCPUs (AMD EPYC).", "Together these used 3.7 vCPU-hours."]}}